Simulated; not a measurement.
{"formula": "Sc2TiIr3", "space_group": "P4/mmm", "property": "plasma frequency and Fermi velocity", "method": {"name": "r²SCAN", "program": "The DFT code and BoltzTraP2 26.3.1", "known_error": "In our tests on 28 metals, its plasma frequencies missed the measured ones by 13% in the median and were mostly too high, most of all in the magnets Fe and FeSn, at 1.7 and 2.6 times the measured."}, "notes": ["BoltzTraP2 interpolated the bands from 216 irreducible k-points. The sums over the Fermi surface are at 300 K, without spin–orbit coupling. The plasma frequency is Drude's, unscreened. All electrons are taken to have one mean free path λ, which isn't calculated. Correlations that make electrons heavier are left out."], "structure": {"cell": {"a": 3.071, "c": 10.235}, "sites": [["Sc", "2g", 0, 0, 0.3328], ["Ti", "1a", 0, 0, 0], ["Ir", "1d", 0.5, 0.5, 0.5], ["Ir", "2h", 0.5, 0.5, 0.1502]], "relaxed_in": "r²SCAN", "starting_structure": "a guess, made by putting other elements into another crystal's structure, and relaxing or resizing it with learned potentials"}, "values": {"plasma_frequency_eV": 4.44, "rms_fermi_velocity_1e5_m_per_s": 5.37, "resistivity_times_mean_free_path_1e-16_ohm_m2": 14.2, "lowest_plasma_frequency_eV": 2.87, "highest_plasma_frequency_eV": 6.53, "resistivity_times_mean_free_path_along_best_axis_1e-16_ohm_m2": 6.73, "resistivity_times_mean_free_path_along_worst_axis_1e-16_ohm_m2": 31.8}, "ground_state": {"method": "r²SCAN", "program": "dft", "energy_above_hull_meV_per_atom": 17, "magnetic_order": "none"}, "notes_on_the_results": {"notes": ["The plasma frequency is 2.87 eV in the ab plane and 6.53 along c, with a root mean square of 4.44. On their own k-mesh, these sums have 0.42 states per eV and atom at the Fermi level.", "The resistivity times λ is 31.8 × 10⁻¹⁶ Ω m² in the ab plane and 6.73 along c, with a harmonic mean of 14.2."]}, "run_times": {"this_property": ["r²SCAN single point with band energies, 3 runs (6 atoms, 486 k-points): from 11 s (bands at 84 k-points) to 23 s (bands at 320 k-points) on 4 vCPUs (AMD EPYC), summing to 51 s.", "BoltzTraP2, band interpolation and Boltzmann transport, 2 runs (6 atoms, 7 bands): 10 s (84 irreducible k-points) and 12 s (216 irreducible k-points) on 4 vCPUs (AMD EPYC).", "Together these used 4.9 vCPU-minutes."]}}